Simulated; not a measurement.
{"formula": "La3Ir2Ga9", "space_group": "Immm", "property": "plasma frequency and Fermi velocity", "method": {"name": "r²SCAN", "program": "The DFT code and BoltzTraP2 26.3.1", "known_error": "In our tests on 28 metals, its plasma frequencies missed the measured ones by 13% in the median and were mostly too high, most of all in the magnets Fe and FeSn, at 1.7 and 2.6 times the measured."}, "notes": ["BoltzTraP2 interpolated the bands from 901 irreducible k-points. The sums over the Fermi surface are at 300 K, without spin–orbit coupling. The plasma frequency is Drude's, unscreened. All electrons are taken to have one mean free path λ, which isn't calculated. Correlations that make electrons heavier are left out."], "caution": "The crystal's structure or ground state is in some doubt; see the notes after the results.", "values": {"plasma_frequency_eV": 2.63, "rms_fermi_velocity_1e5_m_per_s": 3.48, "resistivity_times_mean_free_path_1e-16_ohm_m2": 28.0, "lowest_plasma_frequency_eV": 2.12, "highest_plasma_frequency_eV": 3.16, "resistivity_times_mean_free_path_along_best_axis_1e-16_ohm_m2": 22.0, "resistivity_times_mean_free_path_along_worst_axis_1e-16_ohm_m2": 35.8}, "structure": {"cell": {"a": 4.339, "b": 9.845, "c": 12.707}, "sites": [["La", "2a", 0, 0, 0], ["La", "4i", 0, 0, 0.3135], ["Ir", "4h", 0, 0.2118, 0.5], ["Ga", "2d", 0.5, 0, 0.5], ["Ga", "8l", 0, 0.28, 0.1268], ["Ga", "8l", 0, 0.3644, 0.3369]], "relaxed_in": "r²SCAN", "starting_structure": "a guess, made by putting other elements into a known structure and scaling its cell"}, "ground_state": {"method": "r²SCAN", "program": "dft", "energy_above_hull_meV_per_atom": 100, "magnetic_order": "none"}, "notes_on_the_results": {"notes": ["The plasma frequency is 3.16 eV along a, 2.49 along b and 2.12 along c, with a root mean square of 2.63. On their own k-mesh, these sums have 0.42 states per eV and atom at the Fermi level.", "The resistivity times λ is 22.0 × 10⁻¹⁶ Ω m² along a, 29.5 along b and 35.8 along c, with a harmonic mean of 28.0.", "The remaining notes are on the crystal's structure and ground state.", "Started from a learned potential's guess instead, DFT relaxes the crystal into another form, with space group Immm and 19.73 Å³ per atom, which is 6 meV per atom lower, and which the energy above the hull doesn't count."]}, "run_times": {"this_property": ["r²SCAN single point with band energies, 7 runs (14 atoms, 160 k-points): from 16 s (bands at 54 k-points) to 64 s (bands at 901 k-points) on 16 vCPUs, summing to 3.2 min.", "BoltzTraP2, band interpolation and Boltzmann transport, 4 runs (14 atoms, 6 bands): from 3 s (54 irreducible k-points) to 10 s (901 irreducible k-points) on 4 vCPUs (AMD EPYC), summing to 22 s.", "Together these used 53 vCPU-minutes."]}}